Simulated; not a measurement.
{"subject": "Diffusion of C along the coincidence interface of Mo(110) with Si-terminated 3C-SiC(111)", "series": ["Solutes and the host's own atoms diffusing along the coincidence interface of Mo(110) with Si-terminated 3C-SiC(111), in which the moving element changes", "Diffusion of C along interfaces of Mo (bcc), in which the liner or cap changes"], "method": "Plane-wave PAW r²SCAN, at a cutoff of 450 eV, with no spin–orbit coupling, zero-point energy, tunnelling or entropy. The periodic cell has 150 sites and one defect, 8.2 Å from its images. Its size is fixed, as are the atoms at its second interface, 13.0 Å away through the Mo and 10.1 Å on the other side. The perfect crystal's cell has 128 sites, and meshes that are about as dense. A learned potential proposed the defect's forms and the hops between them, some of several atoms at once, from 4.5 Å into the Mo, where heights are negative, to 1.0 Å beyond the interface. The guest wasn't tried on the sites of the SiC or inside that, where it may lie lower. An optimiser of ours then relaxed on r²SCAN's forces the forms that might be lowest, and the forms and saddles of the lowest routes, aiming at 0.03 eV/Å, on 5 k-points and with a Gaussian smearing of 0.25 eV. Those runs had no spin. Hops in which atoms pass from site to site in a ring round the cell were left out. Each relaxed hop was traced from end to end, in steps that move no atom by more than about 1 Å, so a short one may have no points but its ends and its top. No frequencies were calculated. Each energy is a single point on 30 k-points, with a search for lower electronic states, extrapolated from a smearing of 0.15 eV. There the program solves a few k-points and interpolates to the rest, and the search's trials take a coarser mesh. The other methods are such single points on r²SCAN's deciding structures, on 30 k-points, scaled to their own volume of Mo: PBEsol (390 eV, lengths × 0.9932) and RPBE (390 eV, lengths × 1.008). Lengths, charges and moments are r²SCAN's. A route is a chain of hops that carries C on without end, at least partly along the named direction, and its migration barrier is its highest point over that defect's lowest form. Each activation energy counts from the lowest state in its own cell, so where the interface binds the mover it can have a higher one than the crystal and still carry more. An activation energy adds the cost of forming that defect from the lowest state of C in the same cell, with the host's atoms taken from or given to the perfect crystal. C was made to travel only as an interstitial.", "known_errors": "In random cases without a gap, a second search, twice as hard and on another potential, changed the easiest direction's value by 0.03 eV on average (2% of the mean value), and by over 0.1 eV in 4 of 32, and the other direction's by 0.02 eV on average (1% of the mean value), and by over 0.1 eV in 3 of 32. In tests, mostly of metals' grain boundaries, a new search in a cell of about twice the area changed the easiest direction's value by 0.15 eV on average (8% of the mean value), and by over 0.1 eV in 7 of 12, and the other direction's by 0.13 eV on average (6% of the mean value), and by over 0.1 eV in 3 of 11. One ordered boundary or interface at 0 K isn't a real one, which is more disordered and has many routes.", "lab_check": "This sort missed its lab check, of activation energies along wires' interfaces. Differences between liners or caps were off by 0.39 eV, or 128% of their measured size. Real liners and caps are often amorphous, and ours are crystals.", "clean_interface": {"method": "r²SCAN", "surface_cells_of_wire_and_partner": [6, 5], "angle_between_their_shortest_lattice_vectors_deg": 19.5, "wire_strain_percent": 0, "partner_principal_strains_percent": [2.3, 0.2], "wire_thickness_A": 13.0, "partner_thickness_A": 10.2, "wire_atoms_in_a_full_layer": 12, "wire_atoms_added_at_the_interface": -2, "wires_outer_layers": [{"atoms": 10, "spacing_from_the_partners_first_layer_A": 1.9}], "pairs_across_the_interface": {"Mo-C": {"shortest_A": 2.52, "within_2.76_A": {"pairs_per_nm2": 11.9, "mean_A": 2.53}}, "Mo-Si": {"shortest_A": 2.52, "within_3.18_A": {"pairs_per_nm2": 35.6, "mean_A": 2.62}}}, "work_of_separation_J_m2": 4.15, "parted_face": "The faces keep the interface's own arrangement or number of atoms, so they aren't both perfect.", "work_of_adhesion_against_a_perfect_face_J_m2": 3.71, "work_of_parting_one_layer_within_the_wire_J_m2": 5.89, "found_by": "learned potentials' searches over translations and the number of the wire's atoms, with the lowest forms relaxed in r²SCAN. The orientation and termination were chosen, and the interface was kept sharp."}, "in_the_perfect_crystal": [{"defect": "C on a site", "searched": {"PET-MAD": {"starts": 5, "forms": 1}, "r²SCAN": {"forms": 1}}, "forms": [{"form": "A", "C": {"neighbours_A": {"Mo": [2.12, 2.12, 2.12, 2.12, 2.12]}, "next_atom_beyond_those_A": 3.42, "Voronoi_volume_A3": 13.0, "from_the_nearest_Mo_site_A": 1.31, "Bader_charge_e": -1.35}, "over_the_lowest_form_eV": {"r²SCAN": 0.0}}], "lowest_form_over_the_lowest_state_of_C_here_eV": {"r²SCAN": 1.39, "PBEsol": 1.29, "RPBE": 1.24}}, {"defect": "C as an interstitial", "searched": {"PET-MAD": {"starts": 18, "forms": 1, "paths": 9}, "r²SCAN": {"forms": 1, "paths": 1}}, "forms": [{"form": "A", "C": {"neighbours_A": {"Mo": [1.94, 1.94, 2.18, 2.18, 2.18, 2.18]}, "next_atom_beyond_those_A": 3.54, "Voronoi_volume_A3": 9.2, "Bader_charge_e": -1.55}, "over_the_lowest_form_eV": {"r²SCAN": 0.0}}], "lowest_form_over_the_lowest_state_of_C_here_eV": {"r²SCAN": 0.0, "PBEsol": 0.0, "RPBE": 0.0}, "main_hops": [{"hop": 1, "between_forms": ["A", "A"], "atoms_that_move_A": [["C", 1.58]], "C_at_the_top": {"neighbours_A": {"Mo": [1.98, 1.99, 1.99, 1.99]}, "next_atom_beyond_those_A": 2.82, "Voronoi_volume_A3": 10.2, "Bader_charge_e": -1.39}, "top_over_its_two_ends_eV": {"r²SCAN": [1.32, 1.32]}, "top_over_the_lowest_form_eV": {"r²SCAN": 1.32}}], "lowest_route_in_any_direction": {"hops_in_a_repeat": 2, "repeat_A": 3.15, "highest_hop": 1, "migration_barrier_eV": {"r²SCAN": 1.32, "PBEsol": 1.33, "RPBE": 1.24}}}], "at_the_interface": [{"defect": "C on a site", "searched": {"PET-MAD": {"starts": 27, "forms": 11}, "r²SCAN": {"forms": 4}}, "forms": [{"form": "A", "C": {"height_A": -4.04, "neighbours_A": {"Mo": [2.0, 2.09, 2.16, 2.16, 2.17, 2.19]}, "next_atom_beyond_those_A": 3.45, "Voronoi_volume_A3": 9.8, "from_the_nearest_Mo_site_A": 1.39, "Bader_charge_e": -1.57}, "over_the_lowest_form_eV": {"r²SCAN": 0.0}}], "lowest_form_over_the_lowest_state_of_C_here_eV": {"r²SCAN": 0.97, "PBEsol": 1.07, "RPBE": 0.9}}, {"defect": "C as an interstitial", "searched": {"PET-MAD": {"starts": 182, "forms": 42, "paths": 576}, "r²SCAN": {"forms": 13, "paths": 17, "further_tops_looked_at": 18}}, "forms": [{"form": "A", "C": {"height_A": -1.98, "neighbours_A": {"Mo": [2.04, 2.08, 2.1, 2.17, 2.17, 2.18]}, "next_atom_beyond_those_A": 2.99, "Voronoi_volume_A3": 9.7, "Bader_charge_e": -1.48}, "over_the_lowest_form_eV": {"r²SCAN": 0.0}}, {"form": "B", "C": {"height_A": -1.98, "neighbours_A": {"Mo": [2.06, 2.07, 2.11, 2.12, 2.13, 2.13]}, "next_atom_beyond_those_A": 3.02, "Voronoi_volume_A3": 9.4, "Bader_charge_e": -1.46}, "over_the_lowest_form_eV": {"r²SCAN": 0.0}}, {"form": "C", "C": {"height_A": -2.0, "neighbours_A": {"Mo": [2.01, 2.08, 2.09, 2.14, 2.18, 2.18]}, "next_atom_beyond_those_A": 3.05, "Voronoi_volume_A3": 9.7, "Bader_charge_e": -1.44}, "over_the_lowest_form_eV": {"r²SCAN": 0.07}}, {"form": "D", "C": {"height_A": -1.99, "neighbours_A": {"Mo": [1.99, 2.04, 2.11, 2.13, 2.27, 2.27]}, "next_atom_beyond_those_A": 3.15, "Voronoi_volume_A3": 10.0, "Bader_charge_e": -1.45}, "over_the_lowest_form_eV": {"r²SCAN": 0.13}}, {"form": "E", "C": {"height_A": -1.96, "neighbours_A": {"Mo": [1.96, 2.02, 2.07, 2.07, 2.31, 2.45]}, "next_atom_beyond_those_A": 3.03, "Voronoi_volume_A3": 9.9, "Bader_charge_e": -1.43}, "over_the_lowest_form_eV": {"r²SCAN": 0.42}}, {"form": "F", "C": {"height_A": -2.0, "neighbours_A": {"Mo": [1.96, 1.98, 2.11, 2.2, 2.21, 2.39]}, "next_atom_beyond_those_A": 3.1, "Voronoi_volume_A3": 10.1, "Bader_charge_e": -1.43}, "over_the_lowest_form_eV": {"r²SCAN": 0.47}}, {"form": "G", "C": {"height_A": -1.98, "neighbours_A": {"Mo": [1.98, 2.03, 2.1, 2.12, 2.2, 2.33]}, "next_atom_beyond_those_A": 3.39, "Voronoi_volume_A3": 10.0, "Bader_charge_e": -1.43}, "over_the_lowest_form_eV": {"r²SCAN": 0.47}}, {"form": "H", "C": {"height_A": -2.02, "neighbours_A": {"Mo": [1.93, 1.98, 2.09, 2.18, 2.21, 2.48]}, "next_atom_beyond_those_A": 3.11, "Voronoi_volume_A3": 10.0, "Bader_charge_e": -1.42}, "over_the_lowest_form_eV": {"r²SCAN": 0.79}}, {"form": "I", "C": {"height_A": -1.12, "neighbours_A": {"Si": [1.99], "Mo": [2.07, 2.09, 2.17, 2.36, 2.42]}, "next_atom_beyond_those_A": 3.15, "Voronoi_volume_A3": 11.3, "Bader_charge_e": -1.78}, "over_the_lowest_form_eV": {"r²SCAN": 0.94}}, {"form": "J", "C": {"height_A": -1.97, "neighbours_A": {"Mo": [1.94, 1.95, 2.14, 2.23, 2.25, 2.3]}, "next_atom_beyond_those_A": 3.39, "Voronoi_volume_A3": 9.9, "Bader_charge_e": -1.46}, "over_the_lowest_form_eV": {"r²SCAN": 0.99}}], "lowest_form_over_the_lowest_state_of_C_here_eV": {"r²SCAN": 0.0, "PBEsol": 0.0, "RPBE": 0.0}, "main_hops": [{"hop": 1, "between_forms": ["D", "E"], "atoms_that_move_A": [["C", 2.44]], "C_at_the_top": {"height_A": -2.03, "neighbours_A": {"Mo": [1.95, 1.99, 2.08, 2.1, 2.37]}, "next_atom_beyond_those_A": 2.73, "Voronoi_volume_A3": 10.6, "Bader_charge_e": -1.39}, "top_over_its_two_ends_eV": {"r²SCAN": [0.71, 0.42]}, "top_over_the_lowest_form_eV": {"r²SCAN": 0.84}}, {"hop": 2, "between_forms": ["H", "F"], "atoms_that_move_A": [["C", 1.26]], "C_at_the_top": {"height_A": -2.09, "neighbours_A": {"Mo": [1.92, 2.04, 2.06, 2.07, 2.17]}, "next_atom_beyond_those_A": 2.91, "Voronoi_volume_A3": 10.3, "Bader_charge_e": -1.41}, "top_over_its_two_ends_eV": {"r²SCAN": [0.13, 0.45]}, "top_over_the_lowest_form_eV": {"r²SCAN": 0.92}}, {"hop": 3, "between_forms": ["I", "E"], "atoms_that_move_A": [["C", 0.92]], "C_at_the_top": {"height_A": -1.43, "neighbours_A": {"Mo": [2.03, 2.1, 2.13, 2.19, 2.25], "Si": [2.38]}, "next_atom_beyond_those_A": 3.0, "Voronoi_volume_A3": 11.0, "Bader_charge_e": -1.4}, "top_over_its_two_ends_eV": {"r²SCAN": [0.17, 0.69]}, "top_over_the_lowest_form_eV": {"r²SCAN": 1.11}}, {"hop": 4, "between_forms": ["G", "C"], "atoms_that_move_A": [["C", 1.79]], "C_at_the_top": {"height_A": -2.02, "neighbours_A": {"Mo": [1.97, 2.0, 2.03, 2.06]}, "next_atom_beyond_those_A": 2.59, "Voronoi_volume_A3": 10.5, "Bader_charge_e": -1.35}, "top_over_its_two_ends_eV": {"r²SCAN": [0.68, 1.09]}, "top_over_the_lowest_form_eV": {"r²SCAN": 1.16}}, {"hop": 5, "between_forms": ["A", "H"], "atoms_that_move_A": [["C", 1.74]], "C_at_the_top": {"height_A": -1.68, "neighbours_A": {"Mo": [2.03, 2.05, 2.14, 2.24, 2.25]}, "next_atom_beyond_those_A": 2.75, "Voronoi_volume_A3": 11.3, "Bader_charge_e": -1.32}, "top_over_its_two_ends_eV": {"r²SCAN": [1.21, 0.42]}, "top_over_the_lowest_form_eV": {"r²SCAN": 1.21}}, {"hop": 6, "between_forms": ["J", "B"], "atoms_that_move_A": [["C", 1.66]], "C_at_the_top": {"height_A": -1.97, "neighbours_A": {"Mo": [1.94, 1.95, 2.04, 2.14]}, "next_atom_beyond_those_A": 2.65, "Voronoi_volume_A3": 10.5, "Bader_charge_e": -1.34}, "top_over_its_two_ends_eV": {"r²SCAN": [0.45, 1.43]}, "top_over_the_lowest_form_eV": {"r²SCAN": 1.43}}, {"hop": 7, "between_forms": ["J", "I"], "atoms_that_move_A": [["C", 2.47]], "C_at_the_top": {"height_A": -0.95, "neighbours_A": {"Mo": [1.97, 1.98, 2.2], "Si": [1.98]}, "next_atom_beyond_those_A": 2.67, "Voronoi_volume_A3": 11.3, "Bader_charge_e": -1.74}, "top_over_its_two_ends_eV": {"r²SCAN": [0.73, 0.77]}, "top_over_the_lowest_form_eV": {"r²SCAN": 1.71}}], "lowest_route_along_[-111]": {"hops_in_a_repeat": 9, "repeat_A": {"[-111]": 5.46, "[1-12]": 0.0}, "highest_hop": 5, "migration_barrier_eV": {"r²SCAN": 1.21, "PBEsol": 1.22, "RPBE": 1.16}}, "lowest_route_along_[1-12]": {"hops_in_a_repeat": 7, "repeat_A": {"[-111]": 2.73, "[1-12]": 7.72}, "highest_hop": 7, "migration_barrier_eV": {"r²SCAN": 1.71, "PBEsol": 1.87, "RPBE": 1.68}}}], "result": {"in the perfect crystal": {"carried_in_r²SCAN_by": "C as an interstitial", "activation_energy_eV": {"r²SCAN": 1.32, "PBEsol": 1.33, "RPBE": 1.24}}, "along [-111]": {"carried_in_r²SCAN_by": "C as an interstitial", "activation_energy_eV": {"r²SCAN": 1.21, "PBEsol": 1.22, "RPBE": 1.16}}, "along [1-12]": {"carried_in_r²SCAN_by": "C as an interstitial", "activation_energy_eV": {"r²SCAN": 1.71, "PBEsol": 1.87, "RPBE": 1.68}}, "segregation_energy_eV_negative_if_bound": {"r²SCAN": -1.55, "PBEsol": -1.55, "RPBE": -1.41}, "easiest_top_over_the_lowest_state_in_the_perfect_crystal_eV": {"r²SCAN": -0.34, "PBEsol": -0.33, "RPBE": -0.24}, "easiest_direction_less_the_perfect_crystal_eV": {"r²SCAN": -0.11, "PBEsol": -0.12, "RPBE": -0.08}, "agreement": "The methods agree on the sign. In r²SCAN, PBEsol and RPBE the activation energy is lower along the interface. They span 0.04 eV, or 33% of the largest.", "with_the_segregation_energy_counted": {"about": "That difference plus the segregation energy is the change in the activation energy of the flux of C, while it's dilute and in equilibrium with the perfect crystal. A strongly bound one soon fills its sites, and then gains less.", "easiest_direction_less_the_perfect_crystal_eV": {"r²SCAN": -1.66, "PBEsol": -1.67, "RPBE": -1.49}, "agreement": "The methods agree on the sign. In r²SCAN, PBEsol and RPBE that flux has a lower activation energy along the interface. They span 0.18 eV, or 11% of the largest."}, "log10_rates": {"about": "The common logarithm of (kT/h) exp(−E/kT), per second, with that activation energy as E. The prefactor is assumed, and entropies and correlation are left out, so it may be off by a few powers of ten.", "at_100_C": {"easiest direction": {"r²SCAN": -3.5, "PBEsol": -3.6, "RPBE": -2.8, "spread": 0.8}, "perfect crystal": {"r²SCAN": -4.9, "PBEsol": -5.1, "RPBE": -3.9, "spread": 1.2}}, "at_400_C": {"easiest direction": {"r²SCAN": 4.1, "PBEsol": 4.0, "RPBE": 4.5, "spread": 0.5}, "perfect crystal": {"r²SCAN": 3.3, "PBEsol": 3.2, "RPBE": 3.9, "spread": 0.7}}}}, "structures": {"of": "C as an interstitial, at the interface, relaxed in r²SCAN", "cell_A": [[-2.7286, 7.7175, 0.0], [-10.9142, 0.0, 0.0], [0.1092, -0.5503, 23.1472]], "interface_at_z_A": 11.57, "symbols": "Mo Mo Mo Mo Mo Mo Mo Mo Mo Mo Mo Mo Si Si Si Si Si Si Si Si Si Si C C C C C C C C C C Mo Mo Mo Mo Mo Mo Mo Mo Mo Mo Mo Mo Mo Mo Mo Mo Mo Mo Mo Mo Mo Mo Mo Mo Mo Mo Mo Mo Mo Mo Mo Mo Mo Mo Mo Mo Mo Mo Mo Mo Mo Mo Mo Mo Mo Mo Mo Mo Si Si Si Si Si Si Si Si Si Si C C C C C C C C C C Si Si Si Si Si Si Si Si Si Si C C C C C C C C C C Si Si Si Si Si Si Si Si Si Si C C C C C C C C C C Mo Mo Mo Mo Mo Mo Mo Mo Mo Mo C", "lowest_form_A": [[1.3, -2.69, 22.59], [3.32, -7.82, 22.62], [2.3, -5.28, 22.69], [4.06, -2.7, 22.7], [6.01, -7.83, 22.69], [5.06, -5.27, 22.64], [6.76, -2.69, 22.59], [8.78, -7.82, 22.62], [7.76, -5.28, 22.69], [9.51, -2.7, 22.7], [11.47, -7.83, 22.69], [10.52, -5.27, 22.64], [2.73, -4.57, 20.08], [2.73, -1.49, 20.02], [5.46, -6.15, 20.09], [5.44, -3.02, 20.08], [8.15, -7.68, 20.03], [8.19, -4.57, 20.08], [8.18, -1.49, 20.02], [10.92, -6.15, 20.09], [10.9, -3.02, 20.08], [2.69, -7.68, 20.03], [3.64, -3.02, 20.58], [6.36, -7.69, 20.55], [6.38, -4.57, 20.77], [6.39, -1.48, 20.67], [9.07, -6.13, 20.8], [9.09, -3.02, 20.58], [11.82, -7.69, 20.55], [11.84, -4.57, 20.77], [0.93, -1.48, 20.67], [3.62, -6.13, 20.8], [11.29, -3.41, 1.7], [10.41, -0.84, 1.72], [12.23, -5.98, 1.68], [3.1, -3.44, 1.67], [2.19, -0.86, 1.71], [4.04, -6.0, 1.71], [5.83, -3.42, 1.71], [4.95, -0.85, 1.72], [6.78, -5.98, 1.68], [8.56, -3.44, 1.67], [7.65, -0.86, 1.71], [9.5, -6.0, 1.72], [10.4, -4.7, 3.91], [9.49, -2.12, 3.94], [11.3, -7.28, 3.93], [2.21, -4.7, 3.91], [1.31, -2.13, 3.92], [3.11, -7.28, 3.92], [4.94, -4.7, 3.91], [4.04, -2.12, 3.93], [5.85, -7.28, 3.94], [7.66, -4.7, 3.92], [6.77, -2.14, 3.92], [8.57, -7.28, 3.92], [9.46, -5.97, 6.13], [8.6, -3.42, 6.15], [7.66, -0.83, 6.13], [12.21, -5.98, 6.11], [11.31, -3.42, 6.16], [10.41, -0.86, 6.13], [4.02, -5.97, 6.14], [3.15, -3.4, 6.11], [2.22, -0.84, 6.13], [6.76, -5.97, 6.14], [5.86, -3.42, 6.15], [4.95, -0.84, 6.14], [8.53, -7.29, 8.42], [7.71, -4.7, 8.41], [6.83, -2.2, 8.4], [11.22, -7.21, 8.28], [10.36, -4.68, 8.41], [9.54, -2.07, 8.42], [3.1, -7.35, 8.38], [2.28, -4.67, 8.31], [1.39, -2.19, 8.39], [5.79, -7.21, 8.36], [4.93, -4.68, 8.4], [4.1, -2.06, 8.41], [2.7, -7.68, 12.6], [2.66, -4.59, 12.56], [2.66, -1.51, 12.53], [5.42, -6.15, 12.53], [5.36, -3.05, 12.52], [8.13, -7.68, 12.56], [8.1, -4.61, 12.53], [8.08, -1.54, 12.54], [10.84, -6.16, 12.55], [10.81, -3.03, 12.54], [3.6, -6.13, 13.16], [3.57, -3.06, 13.16], [6.31, -7.69, 13.17], [6.3, -4.6, 13.16], [6.29, -1.52, 13.18], [9.04, -6.14, 13.16], [9.02, -3.07, 13.16], [11.76, -7.71, 13.15], [11.75, -4.6, 13.16], [0.86, -1.52, 13.19], [0.87, -1.51, 15.06], [3.6, -6.13, 15.05], [3.59, -3.05, 15.05], [6.32, -7.68, 15.06], [6.32, -4.59, 15.05], [6.32, -1.51, 15.06], [9.05, -6.14, 15.05], [9.05, -3.06, 15.05], [11.78, -7.69, 15.04], [11.77, -4.6, 15.04], [4.51, -7.67, 15.65], [4.51, -4.59, 15.66], [4.51, -1.51, 15.65], [7.24, -6.14, 15.65], [7.24, -3.06, 15.65], [9.97, -7.68, 15.64], [9.96, -4.6, 15.66], [9.97, -1.51, 15.65], [12.69, -6.14, 15.64], [1.78, -3.06, 15.65], [1.8, -3.05, 17.55], [4.53, -7.67, 17.55], [4.52, -4.58, 17.57], [4.52, -1.51, 17.56], [7.24, -6.13, 17.56], [7.25, -3.05, 17.55], [9.98, -7.67, 17.54], [9.98, -4.59, 17.57], [9.98, -1.51, 17.55], [12.7, -6.13, 17.56], [2.7, -1.5, 18.12], [5.43, -6.12, 18.18], [5.45, -3.05, 18.17], [8.18, -7.67, 18.14], [8.16, -4.6, 18.17], [8.16, -1.5, 18.12], [10.88, -6.12, 18.18], [10.91, -3.05, 18.16], [2.72, -7.67, 18.14], [2.7, -4.6, 18.17], [8.93, -3.13, 10.62], [3.44, -3.09, 10.6], [6.15, -1.47, 10.64], [0.7, -1.48, 10.66], [6.49, -7.81, 10.63], [12.02, -7.77, 10.75], [9.1, -6.1, 10.62], [3.63, -6.08, 10.63], [6.3, -4.57, 10.63], [11.77, -4.65, 10.71], [1.72, -6.21, 9.6]], "top_of_the_easiest_route_A": [[1.3, -2.69, 22.59], [3.32, -7.82, 22.62], [2.3, -5.28, 22.69], [4.06, -2.7, 22.7], [6.01, -7.83, 22.69], [5.06, -5.27, 22.64], [6.76, -2.69, 22.59], [8.78, -7.82, 22.62], [7.76, -5.28, 22.69], [9.51, -2.7, 22.7], [11.47, -7.83, 22.69], [10.52, -5.27, 22.64], [2.73, -4.57, 20.08], [2.73, -1.49, 20.02], [5.46, -6.15, 20.09], [5.44, -3.02, 20.08], [8.15, -7.68, 20.03], [8.19, -4.57, 20.08], [8.18, -1.49, 20.02], [10.92, -6.15, 20.09], [10.9, -3.02, 20.08], [2.69, -7.68, 20.03], [3.64, -3.02, 20.58], [6.36, -7.69, 20.55], [6.38, -4.57, 20.77], [6.39, -1.48, 20.67], [9.07, -6.13, 20.8], [9.09, -3.02, 20.58], [11.82, -7.69, 20.55], [11.84, -4.57, 20.77], [0.93, -1.48, 20.67], [3.62, -6.13, 20.8], [11.32, -3.4, 1.71], [10.44, -0.83, 1.72], [12.26, -5.97, 1.68], [3.13, -3.42, 1.66], [2.23, -0.85, 1.71], [4.07, -5.98, 1.71], [5.87, -3.39, 1.71], [4.99, -0.83, 1.72], [6.81, -5.97, 1.68], [8.58, -3.42, 1.67], [7.68, -0.84, 1.71], [9.53, -5.98, 1.72], [10.45, -4.67, 3.91], [9.55, -2.09, 3.94], [11.37, -7.25, 3.93], [2.27, -4.67, 3.91], [1.37, -2.11, 3.91], [3.19, -7.25, 3.91], [5.0, -4.67, 3.9], [4.1, -2.09, 3.93], [5.92, -7.25, 3.94], [7.73, -4.67, 3.93], [6.83, -2.11, 3.92], [8.64, -7.24, 3.93], [9.57, -5.93, 6.15], [8.68, -3.36, 6.16], [7.77, -0.78, 6.15], [12.33, -5.91, 6.1], [11.41, -3.36, 6.15], [10.51, -0.8, 6.12], [4.13, -5.9, 6.09], [3.23, -3.36, 6.13], [2.32, -0.8, 6.14], [6.86, -5.92, 6.14], [5.96, -3.35, 6.15], [5.05, -0.79, 6.16], [8.67, -7.26, 8.46], [7.8, -4.63, 8.41], [6.97, -2.09, 8.44], [11.46, -7.13, 8.27], [10.48, -4.64, 8.4], [9.69, -2.05, 8.4], [3.29, -7.22, 8.27], [2.35, -4.62, 8.37], [1.5, -2.13, 8.41], [5.96, -7.11, 8.34], [5.03, -4.61, 8.39], [4.2, -2.03, 8.41], [2.59, -7.7, 12.58], [2.57, -4.62, 12.52], [2.56, -1.54, 12.52], [5.34, -6.18, 12.55], [5.27, -3.12, 12.56], [8.04, -7.71, 12.57], [8.02, -4.63, 12.55], [8.0, -1.58, 12.59], [10.75, -6.18, 12.53], [10.75, -3.08, 12.5], [3.5, -6.16, 13.14], [3.48, -3.09, 13.16], [6.22, -7.72, 13.18], [6.22, -4.64, 13.18], [6.21, -1.56, 13.19], [8.95, -6.17, 13.17], [8.95, -3.1, 13.17], [11.69, -7.71, 13.14], [11.68, -4.63, 13.14], [0.77, -1.54, 13.16], [0.81, -1.53, 15.04], [3.54, -6.15, 15.05], [3.53, -3.07, 15.05], [6.26, -7.7, 15.06], [6.26, -4.62, 15.06], [6.26, -1.54, 15.07], [8.99, -6.16, 15.06], [8.99, -3.08, 15.06], [11.72, -7.7, 15.05], [11.72, -4.61, 15.03], [4.45, -7.69, 15.64], [4.45, -4.61, 15.66], [4.46, -1.53, 15.66], [7.18, -6.16, 15.66], [7.19, -3.08, 15.66], [9.91, -7.7, 15.64], [9.91, -4.61, 15.66], [9.92, -1.53, 15.65], [12.64, -6.15, 15.65], [1.72, -3.08, 15.64], [1.76, -3.06, 17.54], [4.49, -7.68, 17.54], [4.49, -4.6, 17.57], [4.49, -1.52, 17.56], [7.21, -6.14, 17.57], [7.22, -3.06, 17.55], [9.95, -7.68, 17.55], [9.94, -4.6, 17.57], [9.95, -1.52, 17.55], [12.67, -6.14, 17.56], [2.67, -1.51, 18.12], [5.4, -6.13, 18.18], [5.43, -3.06, 18.17], [8.15, -7.68, 18.15], [8.14, -4.61, 18.18], [8.13, -1.51, 18.12], [10.86, -6.13, 18.18], [10.88, -3.06, 18.16], [2.7, -7.68, 18.14], [2.67, -4.61, 18.17], [8.86, -3.12, 10.6], [3.41, -3.11, 10.6], [5.95, -1.57, 10.68], [0.47, -1.34, 10.65], [6.34, -7.87, 10.63], [11.15, -7.99, 10.54], [9.0, -6.07, 10.66], [3.71, -6.05, 10.6], [6.28, -4.61, 10.62], [11.73, -4.58, 10.64], [2.07, -7.4, 9.9]]}, "run_times": ["search for forms and paths on the learned potential PET-MAD, 19 runs (128 to 151 atoms): 2 to 1,683 s each on 8 vCPUs (AMD EPYC, Intel Xeon).", "search for forms and paths on the learned potential PET-MAD (151 atoms): 3,336 s on 16 vCPUs (AMD EPYC).", "r²SCAN relaxations of forms, paths and saddles in the DFT code, 42 runs (128 to 151 atoms): 252 to 4,779 s each on 8 vCPUs (AMD EPYC, AMD EPYC 9755, Intel Xeon, Intel Xeon 6975P-C, Intel Xeon Platinum 8488C).", "r²SCAN single point, with a search for lower electronic states, in the DFT code, 21 runs (128 to 151 atoms): 32 to 61 s each on one H100.", "PBEsol stresses of the perfect crystal, for its lattice, in the DFT code (1 atoms): 5 s on 16 vCPUs (AMD EPYC).", "PBEsol single point, with a search for lower electronic states, in the DFT code, 9 runs (128 to 151 atoms): 19 to 29 s each on one H100.", "RPBE stresses of the perfect crystal, for its lattice, in the DFT code (1 atoms): 4 s on 16 vCPUs (AMD EPYC).", "RPBE single point, with a search for lower electronic states, in the DFT code, 9 runs (128 to 151 atoms): 18 to 23 s each on one H100.", "r²SCAN single point, with a search for lower electronic states, in the DFT code (150 atoms): 35 s on one H200.", "PBEsol single point, with a search for lower electronic states, in the DFT code, 2 runs (128 to 150 atoms): 23 to 24 s each on one H200.", "RPBE single point, with a search for lower electronic states, in the DFT code, 2 runs (128 to 150 atoms): 18 to 21 s each on one H200.", "r²SCAN single point, with a search for lower electronic states, in the DFT code (128 atoms): 265 s on 16 vCPUs (AMD EPYC)."]}